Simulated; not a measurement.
{"property": "nucleation of a metal on a surface: a small cluster, flat against heaped", "metal": "Ir", "atoms": 2, "substrate": "bare TiN(100)", "series": ["Ir clusters on bare TiN(100), by the number of atoms", "Clusters of 2 atoms on bare TiN(100), by the metal", "Clusters of 2 Ir atoms, by the substrate"], "slab": "The slab was cut from the bulk crystal, with 4 atomic layers. The lowest 2 are held at the bulk's places. Its cell has 104 atoms. ", "method": "Plane-wave PAW DFT, with a dipole correction, a 3×3 k-mesh and 0.15 eV of Gaussian smearing, from which the energies are extrapolated to none. r²SCAN+rVV10 (cutoff 570 eV) chose the structures. RPBE (510 eV) and PBEsol (510 eV) relaxed those again wherever they give a value, with no wider search. All are on r²SCAN+rVV10's lattice. In the DFT code each final energy had a search for lower electronic states with collinear spins, which doesn't try every magnetic order. There is no spin–orbit, zero-point or thermal term, and no vibrations were calculated. The free atom is in each method's lowest state, which needn't be the real atom's.", "search": "The learned potentials PET-MAD-S v1.6.0 and PET-OMat-S v1.0.0 (with D3) and a third one relaxed 350 random, grown and altered starts, and any that split or came within 4.3 Å of its periodic image was dropped. r²SCAN+rVV10 at 450 eV on a 2×2 k-mesh shifted off Γ began to relax 13 of their low structures, and went on with 2, of which 2 had the full settings. A potential also chose some of the relaxations' steps, but every structure here ends on DFT's own forces (at most 0.06 eV/Å, or 0.08 in the other relaxed methods).", "definitions": "A cluster is heaped if an atom sits on top of others, or stands over 1.2 Å above one and clearly further from the slab, so an upright one counts. Any other is called flat, and can be tilted, puckered or even three-dimensional. Either may be a saddle. One under which a bond of the slab has parted counts apart, as reacted. Reactions, alloying and defects weren't searched for. But for their difference, the energies are of the lower of flat and heaped, and a positive binding is a gain.", "known_errors": "This method missed our own marks against measurements. In r²SCAN+rVV10, dimers' binding on metals had a median error of 47% (0.09 eV; always guessing the measured median gives 34%), too strong in 6 of 14, with the right sign in 10 of 11 changes over 0.1 eV. Lone atoms' binding, nearly all on metals, had a median error of 26% (0.53 eV; always guessing the measured median gives 15%), too strong in 21 of 26, with the right sign in 48 of 62 changes over 0.1 eV. Whether the flat cluster of six is the lower gave the observed wetting in 50 of 59 pairs, and wrongly said 'wets' in 9 and 'does not wet' in 0, while guessing that metals alone are wetted gets 50. No nitride, silica or passivated face was among these. A search of twice the effort from another seed, on 25 random pairs of this sort, ended over 0.1 eV lower for 8 of 129 structures and as much higher for 1 (by at most 1.2 eV, or 11% of that one's binding against free atoms). It found 6 forms that the first hadn't, and missed 3. With a denser mesh (and a metal one layer thicker) or a wider sheet, the binding per atom of 12 clusters of four against free atoms moved by at most 0.09 eV (2%). Heaped less flat moved by at most 0.11 eV (10% of its mean size), but for one case whose new search missed the lowest heap, by 2.0 eV.", "energies_eV": {"heaped less flat, for the whole cluster (positive if flat is lower)": {"r²SCAN+rVV10": 1.18, "RPBE": 0.67, "PBEsol": 1.56}, "binding per atom, against lone adatoms": {"r²SCAN+rVV10": 0.48, "RPBE": 0.42, "PBEsol": 0.58}, "binding of the last atom, against a lone adatom": {"r²SCAN+rVV10": 0.97, "RPBE": 0.83, "PBEsol": 1.17}, "energy per atom over the bulk metal": {"r²SCAN+rVV10": 2.42, "RPBE": 2.21, "PBEsol": 2.49}, "binding per atom, against free atoms": {"r²SCAN+rVV10": 5.15, "RPBE": 4.32, "PBEsol": 5.88}}, "agreement_on_the_sign": {"heaped less flat, for the whole cluster (positive if flat is lower)": "all 3 methods agree", "binding per atom, against lone adatoms": "all 3 methods agree"}, "structures_in_r²SCAN+rVV10": {"surface_cell_ang": [[10.77, 0.0], [0.0, 10.77]], "flat": {"shape": "a line", "raised_atoms": 0, "distances_between_neighbours_ang": [2.55], "each_atom's_nearest_in_the_slab_ang": ["N 1.92", "N 1.92"], "heights_over_the_clean_slab's_highest_atom_but_H_ang": [1.71, 1.71], "largest_move_of_a_slab_atom_but_H_ang": 0.2, "bader_charge_e": -1.08, "atoms'_Hirshfeld_moments_muB": [0.2, 0.2], "moment_of_the_cell_muB": 0.4, "work_function_eV": 3.74, "binding_within_the_cluster_lifted_off_and_frozen_eV": 3.33, "binding_of_that_frozen_cluster_to_the_slab_eV": 6.98, "distance_to_its_periodic_image_ang": 8.8, "atoms_from_its_middle_ang": ["Ir -1.06 0.71 0.00", "Ir 1.06 -0.71 0.00"], "nearest_slab_atoms_ang": ["N 1.29 -0.86 -1.90", "N -1.30 0.86 -1.90", "Ti 0.87 1.31 -1.70", "Ti -0.88 -1.31 -1.70", "Ti 1.68 -2.93 -1.79", "Ti -1.68 2.94 -1.79", "Ti 3.35 -0.43 -1.79", "Ti -3.36 0.43 -1.79"]}, "heaped": {"shape": "a line", "raised_atoms": 1, "distances_between_neighbours_ang": [2.29], "each_atom's_nearest_in_the_slab_ang": ["N 4.25", "N 1.96"], "heights_over_the_clean_slab's_highest_atom_but_H_ang": [4.0, 1.71], "largest_move_of_a_slab_atom_but_H_ang": 0.25, "bader_charge_e": -0.86, "atoms'_Hirshfeld_moments_muB": [1.4, 0.1], "moment_of_the_cell_muB": 1.2, "work_function_eV": 3.99, "binding_within_the_cluster_lifted_off_and_frozen_eV": 3.97, "binding_of_that_frozen_cluster_to_the_slab_eV": 5.16, "distance_to_its_periodic_image_ang": 10.8, "atoms_from_its_middle_ang": ["Ir 0.00 0.00 1.14", "Ir 0.00 0.00 -1.14"], "nearest_slab_atoms_ang": ["N 0.00 0.00 -3.11", "Ti -0.42 2.08 -2.90", "Ti -2.08 -0.42 -2.90", "Ti 2.08 0.42 -2.90", "Ti 0.42 -2.08 -2.90"]}}, "lone_adatom": {"binding_against_the_free_atom_eV": {"r²SCAN+rVV10": 4.67, "RPBE": 3.9, "PBEsol": 5.3}, "in_r²SCAN+rVV10": {"each_atom's_nearest_in_the_slab_ang": ["N 1.95"], "heights_over_the_clean_slab's_highest_atom_but_H_ang": [1.71], "largest_move_of_a_slab_atom_but_H_ang": 0.24, "bader_charge_e": -0.75, "atoms'_Hirshfeld_moments_muB": [0.8], "moment_of_the_cell_muB": 1.1, "work_function_eV": 3.51}}, "free_atom's_unpaired_electrons": {"r²SCAN+rVV10": 3.0, "RPBE": 3.0, "PBEsol": 3.0}, "bulk_metal_cohesive_energy_eV": {"r²SCAN+rVV10": 7.58, "RPBE": 6.53, "PBEsol": 8.38}, "clean_slab_in_r²SCAN+rVV10": {"work_function_eV": 2.77}, "run_times": ["relaxations with a learned potential, and not DFT, 5 runs (105 to 106 atoms): 1 to 13 s each on one shared H100.", "search for a cluster's structures on the learned potential PET-MAD-S v1.6.0, 2 runs (105 to 106 atoms): 264 to 507 s each on 8 vCPUs (AMD EPYC).", "search for a cluster's structures on the learned potential PET-OMat-S v1.0.0, 2 runs (105 to 106 atoms): 199 to 309 s each on 8 vCPUs (AMD EPYC, Intel Xeon).", "r²SCAN+rVV10 points of a first look at a cluster, in the DFT code, 7 runs (105 to 106 atoms): 148 to 473 s each on 16 vCPUs (AMD EPYC, Intel Xeon).", "r²SCAN+rVV10 points of a first look at a cluster (first steps chosen on PET-MAD-S v1.6.0, corrected to them), in the DFT code, 4 runs (105 to 106 atoms): 212 to 499 s each on 16 vCPUs (AMD EPYC).", "r²SCAN+rVV10 points of a first look at a cluster (first steps chosen on PET-OMat-S v1.0.0, corrected to them), in the DFT code, 4 runs (106 atoms): 163 to 238 s each on 16 vCPUs (AMD EPYC).", "r²SCAN+rVV10 points that relax a cluster (first steps chosen on PET-MAD-S v1.6.0, corrected to them), in the DFT code (106 atoms): 330 s on 16 vCPUs (AMD EPYC).", "r²SCAN+rVV10 points that relax a cluster, with the search for lower states (first steps chosen on PET-MAD-S v1.6.0, corrected to them), in the DFT code (106 atoms): 527 s on 32 vCPUs (AMD EPYC).", "r²SCAN+rVV10 points that relax a cluster, with the search for lower states, in the DFT code, 2 runs (105 to 106 atoms): 1,001 to 2,123 s each on 32 vCPUs (Intel Xeon).", "RPBE points that relax a cluster, with the search for lower states (first steps chosen on PET-MAD-S v1.6.0, corrected to them), in the DFT code (106 atoms): 462 s on 32 vCPUs (Intel Xeon).", "PBEsol points that relax a cluster, with the search for lower states (first steps chosen on PET-MAD-S v1.6.0, corrected to them), in the DFT code (106 atoms): 518 s on 32 vCPUs (AMD EPYC).", "r²SCAN+rVV10 single points of a cluster lifted off its slab, with the search for lower states, in the DFT code, 2 runs (2 atoms): 200 to 325 s each on 8 vCPUs (AMD EPYC).", "RPBE points that relax a cluster, with the search for lower states, in the DFT code, 2 runs (105 to 106 atoms): 363 to 748 s each on 32 vCPUs (AMD EPYC, Intel Xeon).", "PBEsol points that relax a cluster, with the search for lower states, in the DFT code, 2 runs (105 to 106 atoms): 533 to 589 s each on 32 vCPUs (AMD EPYC).", "r²SCAN+rVV10 relaxation of a clean slab (104 atoms): 848 s on 16 vCPUs (AMD EPYC).", "test of whether clusters break a slab's bonds, on the learned potential PET-MAD-S v1.6.0 (108 atoms): 170 s on 4 vCPUs (AMD EPYC).", "test of whether clusters break a slab's bonds, on the learned potential PET-OMat-S v1.0.0 (108 atoms): 110 s on 4 vCPUs (AMD EPYC).", "drawing of a cluster's random starts, 14 runs (105 to 110 atoms): 1 to 3 s each on 4 vCPUs (AMD EPYC, Intel Xeon).", "RPBE relaxation of a clean slab, 2 runs (104 atoms): 47 to 375 s each on 16 vCPUs (AMD EPYC).", "PBEsol relaxation of a clean slab, 2 runs (104 atoms): 39 to 333 s each on 16 vCPUs (AMD EPYC).", "r²SCAN+rVV10 single point of a clean slab, with the search for lower states, in the DFT code (104 atoms): 1,372 s on 16 vCPUs (Intel Xeon).", "r²SCAN+rVV10 states of a free atom in the DFT code (1 atoms): 242 s on 8 vCPUs (AMD EPYC).", "r²SCAN+rVV10 relaxation of a bulk metal in the DFT code (1 atoms): 12 s on 8 vCPUs (AMD EPYC).", "RPBE single point of a clean slab, with the search for lower states, in the DFT code (104 atoms): 346 s on 16 vCPUs (AMD EPYC).", "RPBE states of a free atom in the DFT code (1 atoms): 68 s on 8 vCPUs (AMD EPYC).", "RPBE relaxation of a bulk metal in the DFT code (1 atoms): 8 s on 8 vCPUs (AMD EPYC).", "PBEsol single point of a clean slab, with the search for lower states, in the DFT code (104 atoms): 349 s on 16 vCPUs (AMD EPYC).", "PBEsol states of a free atom in the DFT code (1 atoms): 33 s on 8 vCPUs (AMD EPYC).", "PBEsol relaxation of a bulk metal in the DFT code (1 atoms): 8 s on 8 vCPUs (AMD EPYC)."]}